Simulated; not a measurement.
{"material": "P-4m2 InGaP₂(100) [zincblende (110)] on Pnnm RuAs₂(010)", "family": "junctions of semiconductors and insulators", "design": {"substrate": "RuAs2", "film": "InGaP2", "fit": 1}, "method": "One abrupt interface between two stoichiometric slabs in vacuum, at 0 K, with the film strained to the substrate. Indices are on the axes of each space group's standard setting. Each crystal was relaxed beforehand in r²SCAN+rVV10 in VASP. The learned potential PET-MAD ranked its faces and endings, and with D3 chose the arrangement, and but for magnetic metals and some other magnets set the film's thinning and inner displacements and each slab's far face, which DFT holds as they are. r²SCAN+rVV10 in our DFT code (PAW, 480 eV, dipole correction) relaxed up to 6 Å on each side of the interface, and the same atoms of each slab alone, for up to three pairs of endings. The values are those of the pair with the highest work of separation less the cost of its two cuts, which is the potential's less what the bare slabs gain in DFT. Band edges are those of the unstrained bulk crystals in HSE06, plus any spin–orbit shift from r²SCAN in VASP, lined up by the atoms' potentials in each slab's middle, and followed to the interface along any field there.", "check_against_measurements": {"summary": "The valence offsets were compared with published measurements on 103 pairs, whatever face was measured, and the conduction offsets on 40, many of them derived from measured gaps. They were 0.91 and 0.93 eV off (root mean square). Half of the valence offsets were within 0.38 eV, but 19 missed by over 1 eV, and the worst by 3.9 eV. Sorted afterwards, those with a face that is said to be made neutral by a partly filled plane, or with a warning of a field, did no better than predicting no change, and those with a gap of over 6 eV were about 1.2 eV off. The work and the dipole are unchecked. About a fifth of the library was added after this comparison: most of its magnets, ordered alloys and semimetals, every crystal of over 24 atoms, and those with Pr, Nd or a noble gas.", "properties": {"valence offset": {"bar": "missed, with a mean error in a change of 0.92 eV, against a bar of 0.35 and 1.76 for predicting no change", "least_change_taken_as_resolved": "0.95 eV"}, "conduction offset": {"bar": "missed, with a mean error in a change of 0.70 eV, against a bar of 0.35 and 1.42 for predicting no change", "least_change_taken_as_resolved": "0.95 eV"}}}, "warnings": ["Under this face, InGaP₂'s ordered cell has planes with unlike shares of In and Ga, where a random alloy's are alike. So its bare levels and the values belong to this ordering and ending, and needn't be the alloy's.", "InGaP₂ is a small ordered cell, which stands for a crystal whose mixed atoms are usually disordered. Its gap and band edges may differ from a random one's by a few tenths of an eV.", "Nothing tests how far the two crystals would react in time, or whether this interface could be grown. Other faces, endings or oxygen contents can give very different values."], "substrate": {"formula": "RuAs2", "space_group": "Pnnm", "lattice_lengths_A": [5.427, 6.193, 2.992], "face": "(010)", "cells_in_the_ending": 1, "outer_planes_before_relaxing": "As, Ru at 0.8 Å, As at 1.7 Å", "on_the_relaxed_bare_face": "each element's outermost atom lies at a depth of 0.0 Å for As and 1.0 Å for Ru", "hse06_gap_eV": 1.0, "r2scan_rvv10_gap_without_spin_orbit_coupling_eV": 0.62, "spin_orbit_coupling_included": true, "bare_ionisation_energy_eV": 5.89, "bare_electron_affinity_eV": 4.89}, "film": {"formula": "InGaP2", "space_group": "P-4m2", "lattice_lengths_A": [3.985, 3.985, 5.709], "face": "(100)", "cells_in_the_ending": 1, "outer_planes_before_relaxing": "GaP, InP at 2.0 Å", "on_the_relaxed_bare_face": "each element's outermost atom lies at a depth of 0.0 Å for P, 0.7 Å for Ga and 2.2 Å for In", "note": "The lattice lengths are the unstrained crystal's, and the bare levels the strained film's.", "hse06_gap_eV": 1.78, "r2scan_rvv10_gap_without_spin_orbit_coupling_eV": 1.39, "spin_orbit_coupling_included": true, "bare_ionisation_energy_eV": 5.72, "bare_electron_affinity_eV": 3.94}, "fit": "3 cells of InGaP₂(100) on 4 of RuAs₂(010), with [001] along [100], in 64.9 Å² and 168 atoms; the film is strained by +0.1% and −4.9% in the plane and +2.3% along its normal", "values": {"valence_offset_eV": 0.44, "conduction_offset_eV": 1.23, "work_of_separation_J_per_m2": 1.68, "shortest_distance_across_A": 2.43, "interface_dipole_eV": 0.28, "alignment": "staggered (type II), with the lower conduction edge in RuAs₂ and the higher valence edge in InGaP₂"}, "standard_errors": {}, "definitions": {"valence_offset_eV": "The film's valence edge less the substrate's.", "conduction_offset_eV": "The film's conduction edge less the substrate's.", "work_of_separation_J_per_m2": "The energy to part the interface into two relaxed slabs, with the film still strained.", "shortest_distance_across_A": "The shortest distance between an atom of the substrate and one of the film.", "interface_dipole_eV": "How far joining raises the film's levels against the substrate's, from where a common vacuum level puts them."}, "search": ["the learned potential PET-MAD, with D3's dispersion, relaxed 32 placings of 2 pairs of endings, and has a work of separation of 1.83 J/m² for this one", "RuAs₂ ends, before relaxing and in one cell of its face, in As, Ru at 0.8 Å, As at 1.7 Å", "InGaP₂ ends, before relaxing and in one cell of its face, in GaP, InP at 2.0 Å", "InGaP₂'s indices are on its ordered cell's axes, and its (100) is the (110) face of its parent zincblende"], "other_endings": ["in the same DFT with InGaP₂ ending in InP, GaP at 2.0 Å, which ranks 0.19 J/m² behind: valence offset +0.46 eV, conduction offset +1.25 eV, dipole −0.11 eV and work of separation 1.49 J/m², with a bare ionisation energy of 5.32 eV for InGaP₂ and P–Ru nearest across (its joined cell's furthest atom, of In, moved 0.31 Å)"], "bonding": "shortest distance across 2.43 Å (P–Ru, the film's atom first); contacts within 1.17 times their covalent radii and 0.7 Å of both atoms' shortest: P–Ru 4.6 per nm² at 2.43–2.60 Å, Ga–As 4.6 per nm² at 2.49–2.64 Å", "structure": {"cell_A": [[0.0, 5.427, 0.0], [-11.967, 0.0, 0.0], [0.0, 0.0, 61.44]], "symbols": "As Ru As As Ru As As Ru As As Ru As As Ru As As Ru As As Ru As As Ru As As Ru As As Ru As As Ru As As Ru As As Ru As As Ru As As Ru As As Ru As As Ru As As Ru As As Ru As As Ru As As Ru As As Ru As As Ru As As Ru As As Ru As As Ru As As Ru As As Ru As As Ru As As Ru As As Ru As As Ru As In P Ga P In P Ga P In P Ga P In P Ga P In P Ga P In P Ga P In P Ga P In P Ga P In P Ga P In P Ga P In P Ga P In P Ga P In P Ga P In P Ga P In P Ga P In P Ga P In P Ga P In P Ga P", "substrate_atoms": 96, "positions_from_the_learned_potential_A": [[-8.97, 4.52, 6.94], [-7.48, 2.79, 7.88], [-8.97, 0.96, 8.59], [-7.47, 3.65, 10.06], [-8.97, 0.01, 10.88], [-7.47, 1.77, 11.7], [-8.98, 4.5, 13.14], [-7.48, 2.71, 13.96], [-8.98, 0.93, 14.79], [-7.48, 3.64, 16.23], [-8.98, 0.0, 17.06], [-7.48, 1.79, 17.89], [-8.98, 4.5, 19.33], [-7.48, 2.71, 20.15], [-8.98, 0.93, 20.98], [-7.48, 3.64, 22.42], [-8.98, 0.0, 23.25], [-7.48, 1.79, 24.08], [-8.98, 4.52, 25.54], [-7.49, 2.73, 26.36], [-8.98, 0.94, 27.21], [-7.46, 3.68, 28.62], [-8.96, 0.07, 29.55], [-7.36, 1.81, 30.22], [-5.98, 4.52, 6.94], [-4.49, 2.79, 7.88], [-5.98, 0.96, 8.59], [-4.48, 3.65, 10.06], [-5.98, 0.01, 10.88], [-4.48, 1.77, 11.7], [-5.98, 4.5, 13.14], [-4.49, 2.71, 13.96], [-5.98, 0.93, 14.79], [-4.49, 3.64, 16.23], [-5.98, 0.0, 17.06], [-4.49, 1.79, 17.89], [-5.98, 4.5, 19.33], [-4.49, 2.71, 20.15], [-5.98, 0.93, 20.98], [-4.49, 3.64, 22.42], [-5.98, 0.0, 23.25], [-4.49, 1.79, 24.08], [-5.99, 4.5, 25.51], [-4.5, 2.71, 26.31], [-6.0, 0.93, 27.17], [-4.48, 3.66, 28.51], [-5.88, 0.02, 29.44], [-4.41, 1.84, 30.15], [-2.99, 4.52, 6.94], [-1.5, 2.79, 7.88], [-2.98, 0.96, 8.59], [-1.49, 3.65, 10.06], [-2.99, 0.01, 10.88], [-1.49, 1.77, 11.7], [-2.99, 4.5, 13.14], [-1.5, 2.71, 13.96], [-2.99, 0.93, 14.79], [-1.5, 3.64, 16.23], [-2.99, 0.0, 17.06], [-1.5, 1.79, 17.89], [-2.99, 4.5, 19.33], [-1.5, 2.71, 20.15], [-2.99, 0.93, 20.98], [-1.5, 3.64, 22.42], [-2.99, 0.0, 23.25], [-1.5, 1.79, 24.08], [-2.99, 4.48, 25.48], [-1.49, 2.72, 26.32], [-2.99, 0.92, 27.11], [-1.51, 3.68, 28.53], [-3.02, 0.03, 29.28], [-1.65, 1.86, 30.15], [-11.96, 4.52, 6.94], [-10.47, 2.79, 7.88], [-11.96, 0.96, 8.59], [-10.46, 3.65, 10.06], [-11.96, 0.01, 10.88], [-10.46, 1.77, 11.7], [0.0, 4.5, 13.14], [-10.47, 2.71, 13.96], [0.0, 0.93, 14.79], [-10.47, 3.64, 16.23], [0.0, 0.0, 17.06], [-10.47, 1.79, 17.89], [0.0, 4.5, 19.33], [-10.47, 2.71, 20.15], [0.0, 0.93, 20.98], [-10.47, 3.64, 22.42], [0.0, 0.0, 23.25], [-10.47, 1.79, 24.08], [-11.96, 4.51, 25.52], [-10.47, 2.73, 26.36], [-11.95, 0.94, 27.18], [-10.49, 3.69, 28.64], [-0.11, 0.06, 29.49], [-10.55, 1.82, 30.24], [-8.87, 1.04, 53.95], [-10.87, 2.38, 54.5], [-10.86, 3.36, 52.33], [-8.87, 4.63, 52.28], [-8.87, 0.66, 50.22], [-10.86, 2.17, 50.25], [-10.86, 3.36, 48.21], [-8.86, 4.62, 48.21], [-8.86, 0.64, 46.17], [-10.86, 2.14, 46.17], [-10.86, 3.36, 44.13], [-8.86, 4.62, 44.13], [-8.86, 0.64, 42.09], [-10.86, 2.14, 42.09], [-10.86, 3.36, 40.05], [-8.86, 4.62, 40.05], [-8.86, 0.64, 38.01], [-10.86, 2.14, 38.01], [-10.87, 3.4, 36.05], [-8.86, 4.61, 35.98], [-8.86, 0.6, 33.89], [-10.85, 2.08, 34.14], [-10.78, 3.32, 32.21], [-8.89, 4.64, 31.79], [-0.89, 1.04, 53.95], [-2.89, 2.38, 54.5], [-2.88, 3.36, 52.33], [-0.89, 4.63, 52.28], [-0.89, 0.66, 50.22], [-2.88, 2.17, 50.25], [-2.88, 3.36, 48.21], [-0.89, 4.62, 48.21], [-0.89, 0.64, 46.17], [-2.88, 2.14, 46.17], [-2.88, 3.36, 44.13], [-0.89, 4.62, 44.13], [-0.89, 0.64, 42.09], [-2.88, 2.14, 42.09], [-2.88, 3.36, 40.05], [-0.89, 4.62, 40.05], [-0.89, 0.64, 38.01], [-2.88, 2.14, 38.01], [-2.89, 3.37, 35.98], [-0.91, 4.65, 35.93], [-0.89, 0.64, 33.81], [-2.89, 2.16, 33.92], [-2.8, 3.44, 31.94], [-0.69, 4.65, 31.71], [-4.88, 1.04, 53.95], [-6.88, 2.38, 54.5], [-6.87, 3.36, 52.33], [-4.88, 4.63, 52.28], [-4.88, 0.66, 50.22], [-6.87, 2.17, 50.25], [-6.87, 3.36, 48.21], [-4.88, 4.62, 48.21], [-4.88, 0.64, 46.17], [-6.87, 2.14, 46.17], [-6.87, 3.36, 44.13], [-4.88, 4.62, 44.13], [-4.88, 0.64, 42.09], [-6.87, 2.14, 42.09], [-6.87, 3.36, 40.05], [-4.88, 4.62, 40.05], [-4.88, 0.64, 38.01], [-6.87, 2.14, 38.01], [-6.85, 3.39, 36.03], [-4.86, 4.66, 35.91], [-4.88, 0.63, 33.76], [-6.87, 2.09, 34.11], [-6.97, 3.33, 32.17], [-5.03, 4.62, 31.65]], "relaxed_positions_A": [[-8.97, 4.52, 6.94], [-7.48, 2.79, 7.88], [-8.97, 0.96, 8.59], [-7.47, 3.65, 10.06], [-8.97, 0.01, 10.88], [-7.47, 1.77, 11.7], [-8.98, 4.5, 13.14], [-7.48, 2.71, 13.96], [-8.98, 0.93, 14.79], [-7.48, 3.64, 16.23], [-8.98, 0.0, 17.06], [-7.48, 1.79, 17.89], [-8.98, 4.5, 19.33], [-7.48, 2.71, 20.15], [-8.98, 0.93, 20.98], [-7.48, 3.64, 22.42], [-8.98, 0.0, 23.25], [-7.48, 1.79, 24.08], [-8.99, 4.52, 25.54], [-7.5, 2.73, 26.35], [-8.99, 0.94, 27.21], [-7.48, 3.68, 28.62], [-8.97, 0.08, 29.52], [-7.37, 1.81, 30.21], [-5.98, 4.52, 6.94], [-4.49, 2.79, 7.88], [-5.98, 0.96, 8.59], [-4.48, 3.65, 10.06], [-5.98, 0.01, 10.88], [-4.48, 1.77, 11.7], [-5.98, 4.5, 13.14], [-4.49, 2.71, 13.96], [-5.98, 0.93, 14.79], [-4.49, 3.64, 16.23], [-5.98, 0.0, 17.06], [-4.49, 1.79, 17.89], [-5.98, 4.5, 19.33], [-4.49, 2.71, 20.15], [-5.98, 0.93, 20.98], [-4.49, 3.64, 22.42], [-5.98, 0.0, 23.25], [-4.49, 1.79, 24.08], [-6.0, 4.49, 25.51], [-4.51, 2.69, 26.32], [-6.01, 0.91, 27.16], [-4.51, 3.6, 28.56], [-5.91, 0.01, 29.39], [-4.47, 1.78, 30.25], [-2.99, 4.52, 6.94], [-1.5, 2.79, 7.88], [-2.98, 0.96, 8.59], [-1.49, 3.65, 10.06], [-2.99, 0.01, 10.88], [-1.49, 1.77, 11.7], [-2.99, 4.5, 13.14], [-1.5, 2.71, 13.96], [-2.99, 0.93, 14.79], [-1.5, 3.64, 16.23], [-2.99, 0.0, 17.06], [-1.5, 1.79, 17.89], [-2.99, 4.5, 19.33], [-1.5, 2.71, 20.15], [-2.99, 0.93, 20.98], [-1.5, 3.64, 22.42], [-2.99, 0.0, 23.25], [-1.5, 1.79, 24.08], [-3.0, 4.47, 25.5], [-1.49, 2.71, 26.33], [-3.0, 0.91, 27.12], [-1.52, 3.66, 28.57], [-3.05, 0.0, 29.29], [-1.68, 1.83, 30.19], [-11.96, 4.52, 6.94], [-10.47, 2.79, 7.88], [-11.96, 0.96, 8.59], [-10.46, 3.65, 10.06], [-11.96, 0.01, 10.88], [-10.46, 1.77, 11.7], [0.0, 4.5, 13.14], [-10.47, 2.71, 13.96], [0.0, 0.93, 14.79], [-10.47, 3.64, 16.23], [0.0, 0.0, 17.06], [-10.47, 1.79, 17.89], [0.0, 4.5, 19.33], [-10.47, 2.71, 20.15], [0.0, 0.93, 20.98], [-10.47, 3.64, 22.42], [0.0, 0.0, 23.25], [-10.47, 1.79, 24.08], [-11.97, 4.51, 25.53], [-10.48, 2.74, 26.36], [-11.97, 0.94, 27.2], [-10.51, 3.7, 28.65], [-0.12, 0.08, 29.49], [-10.54, 1.82, 30.26], [-8.81, 1.06, 53.99], [-10.8, 2.41, 54.54], [-10.8, 3.39, 52.36], [-8.8, 4.66, 52.32], [-8.8, 0.68, 50.26], [-10.8, 2.19, 50.29], [-10.8, 3.39, 48.24], [-8.8, 4.65, 48.24], [-8.8, 0.67, 46.2], [-10.8, 2.17, 46.2], [-10.8, 3.39, 44.17], [-8.8, 4.65, 44.17], [-8.8, 0.67, 42.13], [-10.8, 2.17, 42.13], [-10.8, 3.39, 40.09], [-8.8, 4.65, 40.09], [-8.8, 0.67, 38.05], [-10.8, 2.17, 38.05], [-10.81, 3.43, 36.08], [-8.79, 4.64, 36.01], [-8.8, 0.6, 33.91], [-10.78, 2.1, 34.17], [-10.71, 3.33, 32.24], [-8.83, 4.65, 31.8], [-0.83, 1.06, 53.99], [-2.83, 2.41, 54.54], [-2.82, 3.39, 52.36], [-0.83, 4.66, 52.32], [-0.83, 0.68, 50.26], [-2.82, 2.19, 50.29], [-2.82, 3.39, 48.24], [-0.83, 4.65, 48.24], [-0.83, 0.67, 46.2], [-2.82, 2.17, 46.2], [-2.82, 3.39, 44.17], [-0.83, 4.65, 44.17], [-0.83, 0.67, 42.13], [-2.82, 2.17, 42.13], [-2.82, 3.39, 40.09], [-0.83, 4.65, 40.09], [-0.83, 0.67, 38.05], [-2.82, 2.17, 38.05], [-2.84, 3.39, 36.02], [-0.85, 4.67, 35.97], [-0.82, 0.66, 33.86], [-2.82, 2.2, 33.96], [-2.67, 3.48, 31.99], [-0.61, 4.68, 31.75], [-4.82, 1.06, 53.99], [-6.82, 2.41, 54.54], [-6.81, 3.39, 52.36], [-4.82, 4.66, 52.32], [-4.82, 0.68, 50.26], [-6.81, 2.19, 50.29], [-6.81, 3.39, 48.24], [-4.82, 4.65, 48.24], [-4.82, 0.67, 46.2], [-6.81, 2.17, 46.2], [-6.81, 3.39, 44.17], [-4.82, 4.65, 44.17], [-4.82, 0.67, 42.13], [-6.81, 2.17, 42.13], [-6.81, 3.39, 40.09], [-4.82, 4.65, 40.09], [-4.82, 0.67, 38.05], [-6.81, 2.17, 38.05], [-6.78, 3.41, 36.06], [-4.8, 4.7, 35.93], [-4.81, 0.65, 33.76], [-6.81, 2.11, 34.1], [-6.91, 3.34, 32.15], [-4.92, 4.63, 31.65]], "largest_force_eV_per_A": 0.063}, "run_times": ["structure search with the learned potential PET-MAD and D3 (168 atoms): 249 s on 16 vCPUs (AMD EPYC).", "r²SCAN+rVV10 potentials and edges of a bulk crystal in our DFT code, 2 runs (4 to 6 atoms): 5 to 9 s each on 16 vCPUs (AMD EPYC).", "HSE06 band edges of a bulk crystal in our DFT code, 2 runs (4 to 6 atoms): 8 s each on 16 vCPUs (AMD EPYC).", "r²SCAN+rVV10 relaxation of a slab in our DFT code, 5 runs (72 to 168 atoms): 91 to 1,049 s each on 16 vCPUs (Intel Xeon).", "r²SCAN+rVV10 single point of a slab in our DFT code, 5 runs (72 to 168 atoms): 45 to 447 s each on 16 vCPUs (Intel Xeon)."]}